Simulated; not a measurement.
{"material": "I-42m Cu₂CdGeSe₄(001) on I4/mmm SnF₄(001)", "family": "junctions of semiconductors and insulators", "design": {"substrate": "SnF4", "film": "Cu2CdGeSe4", "fit": 1}, "method": "One abrupt interface between two stoichiometric slabs in vacuum, at 0 K, with the film strained to the substrate. Indices are on the axes of each space group's standard setting. Each crystal was relaxed beforehand in r²SCAN+rVV10 in VASP. The learned potential PET-MAD ranked its faces and endings, and with D3 chose the arrangement, and but for magnetic metals and some other magnets set the film's thinning and inner displacements and each slab's far face, which DFT holds as they are. r²SCAN+rVV10 in our DFT code (PAW, 480 eV, dipole correction) relaxed up to 6 Å on each side of the interface, and the same atoms of each slab alone, for up to three pairs of endings. The values are those of the pair with the highest work of separation less the cost of its two cuts, which is the potential's less what the bare slabs gain in DFT. Band edges are those of the unstrained bulk crystals in HSE06, plus any spin–orbit shift from r²SCAN in VASP, lined up by the atoms' potentials in each slab's middle, and followed to the interface along any field there.", "check_against_measurements": {"summary": "The valence offsets were compared with published measurements on 103 pairs, whatever face was measured, and the conduction offsets on 40, many of them derived from measured gaps. They were 0.91 and 0.93 eV off (root mean square). Half of the valence offsets were within 0.38 eV, but 19 missed by over 1 eV, and the worst by 3.9 eV. Sorted afterwards, those with a face that is said to be made neutral by a partly filled plane, or with a warning of a field, did no better than predicting no change, and those with a gap of over 6 eV were about 1.2 eV off. The work and the dipole are unchecked. About a fifth of the library was added after this comparison: most of its magnets, ordered alloys and semimetals, every crystal of over 24 atoms, and those with Pr, Nd or a noble gas.", "properties": {"valence offset": {"bar": "missed, with a mean error in a change of 0.92 eV, against a bar of 0.35 and 1.76 for predicting no change", "least_change_taken_as_resolved": "0.95 eV"}, "conduction offset": {"bar": "missed, with a mean error in a change of 0.70 eV, against a bar of 0.35 and 1.42 for predicting no change", "least_change_taken_as_resolved": "0.95 eV"}}}, "warnings": ["Nothing tests how far the two crystals would react in time, or whether this interface could be grown. Other faces, endings or oxygen contents can give very different values."], "caution": "Some of these results are doubtful; see the notes after them.", "substrate": {"formula": "SnF4", "space_group": "I4/mmm", "lattice_lengths_A": [4.065, 4.065, 7.606], "face": "(001)", "cells_in_the_ending": 1, "outer_planes_before_relaxing": "F, SnF₂ at 1.9 Å", "on_the_relaxed_bare_face": "each element's outermost atom lies at a depth of 0.0 Å for F and 1.9 Å for Sn", "hse06_gap_eV": 5.54, "r2scan_rvv10_gap_without_spin_orbit_coupling_eV": 4.07, "spin_orbit_coupling_included": true, "bare_ionisation_energy_eV": 12.5, "bare_electron_affinity_eV": 6.96}, "film": {"formula": "Cu2CdGeSe4", "space_group": "I-42m", "lattice_lengths_A": [5.754, 5.754, 11.037], "face": "(001)", "cells_in_the_ending": 1, "outer_planes_before_relaxing": "Cu, Se₂ at 1.3 Å, CdGe at 2.8 Å (the cut goes through a plane of Cu₂, and leaves it partly filled, with Cu)", "on_the_relaxed_bare_face": "each element's outermost atom lies at a depth of 0.0 Å for Cu, 0.1 Å for Se, 1.5 Å for Cd and 1.6 Å for Ge", "note": "The lattice lengths are the unstrained crystal's, and the bare levels the strained film's.", "hse06_gap_eV": 0.83, "r2scan_rvv10_gap_without_spin_orbit_coupling_eV": 0.17, "spin_orbit_coupling_included": true, "bare_ionisation_energy_eV": 5.29, "bare_electron_affinity_eV": 4.47}, "fit": "1 cell of Cu₂CdGeSe₄(001) on 2 of SnF₄(001), with [100] along [110], in 33.0 Å² and 82 atoms; the film is strained by −0.1% and −0.1% in the plane and +0.2% along its normal", "values": {"valence_offset_eV": 5.05, "conduction_offset_eV": 0.34, "work_of_separation_J_per_m2": 0.39, "shortest_distance_across_A": 2.39, "interface_dipole_eV": -2.15, "alignment": "staggered (type II), with the lower conduction edge in SnF₄ and the higher valence edge in Cu₂CdGeSe₄"}, "standard_errors": {"valence_offset_eV": 0.2, "conduction_offset_eV": 0.2, "interface_dipole_eV": 0.2}, "definitions": {"valence_offset_eV": "The film's valence edge less the substrate's.", "conduction_offset_eV": "The film's conduction edge less the substrate's.", "work_of_separation_J_per_m2": "The energy to part the interface into two relaxed slabs, with the film still strained.", "shortest_distance_across_A": "The shortest distance between an atom of the substrate and one of the film.", "interface_dipole_eV": "How far joining raises the film's levels against the substrate's, from where a common vacuum level puts them.", "standard_errors": "Rough allowances for tied endings, a field in a slab, charge in r²SCAN's bands or a semimetal's gap on the k-mesh. They aren't statistical, and leave out the method's own error."}, "search": ["the learned potential PET-MAD, with D3's dispersion, relaxed 32 placings, and has a work of separation of 0.55 J/m² for this one", "SnF₄ ends, before relaxing and in one cell of its face, in F, SnF₂ at 1.9 Å", "Cu₂CdGeSe₄ ends, before relaxing and in one cell of its face, in Cu, Se₂ at 1.3 Å, CdGe at 2.8 Å (the cut goes through a plane of Cu₂, and leaves it partly filled, with Cu)"], "other_endings": [], "bonding": "shortest distance across 2.39 Å (Cu–F, the film's atom first); contacts within 1.17 times their covalent radii and 0.7 Å of both atoms' shortest: none", "structure": {"cell_A": [[4.065, 4.065, 0.0], [-4.065, 4.065, 0.0], [0.0, 0.0, 53.76]], "symbols": "F Sn F F F F Sn F F F F Sn F F F F Sn F F F F Sn F F F F Sn F F F F Sn F F F F Sn F F F F Sn F F F F Sn F F F Cu Se Se Cd Ge Se Se Cu Cu Se Se Cd Ge Se Se Cu Cu Se Se Cd Ge Se Se Cu Cu Se Se Cd Ge Se Se Cu", "substrate_atoms": 50, "positions_from_the_learned_potential_A": [[4.05, 4.07, 6.61], [-0.0, 8.13, 8.49], [-0.0, 2.03, 8.47], [-2.04, 4.06, 8.47], [4.06, 4.07, 10.38], [2.03, 2.03, 10.51], [2.03, 2.03, 12.4], [-2.03, 4.06, 12.4], [0.0, 2.03, 12.4], [2.03, 2.03, 14.3], [0.0, 0.0, 14.31], [0.0, 0.0, 16.21], [0.0, 2.03, 16.21], [-2.03, 4.06, 16.21], [4.06, 4.06, 18.11], [2.03, 2.03, 18.11], [2.03, 2.03, 20.01], [-2.03, 4.06, 20.01], [0.0, 2.03, 20.01], [-2.03, 6.07, 21.94], [-0.04, 0.07, 21.93], [-4.04, 4.07, 23.81], [0.03, 2.04, 24.02], [-2.0, 4.05, 23.85], [-3.9, 3.91, 25.71], [-0.01, 4.07, 6.61], [-0.0, 4.06, 8.49], [-0.0, 6.09, 8.47], [2.03, 4.06, 8.47], [-0.0, 4.07, 10.38], [2.03, 6.1, 10.51], [-2.03, 2.03, 12.4], [2.03, 4.06, 12.4], [0.0, 6.1, 12.4], [2.03, 6.1, 14.3], [0.0, 4.06, 14.31], [0.0, 4.06, 16.21], [0.0, 6.1, 16.21], [2.03, 4.06, 16.21], [-0.0, 4.06, 18.11], [-2.03, 2.03, 18.11], [-2.03, 2.03, 20.01], [2.03, 4.06, 20.01], [0.0, 6.1, 20.01], [2.02, 6.09, 21.92], [0.06, 3.99, 21.89], [0.03, 4.07, 23.76], [0.01, 6.11, 23.81], [2.06, 4.09, 24.02], [-0.13, 4.23, 25.66], [2.08, 4.06, 47.15], [-0.14, 4.26, 47.1], [-3.82, 3.86, 47.09], [0.05, 2.03, 45.64], [0.05, 6.09, 45.57], [-1.83, 6.1, 44.07], [1.94, 6.09, 44.08], [-1.98, 4.06, 42.82], [2.08, 4.06, 42.83], [0.05, 0.15, 41.56], [0.05, 3.9, 41.56], [0.05, 6.09, 40.06], [0.05, 2.03, 40.06], [-1.82, 2.03, 38.56], [1.93, 2.03, 38.56], [2.08, 4.06, 37.3], [-1.98, 4.06, 37.3], [0.05, 4.22, 36.03], [0.05, 7.97, 36.03], [0.05, 2.03, 34.53], [0.05, 6.09, 34.53], [-1.82, 6.1, 33.03], [1.93, 6.1, 33.04], [-1.98, 4.06, 31.76], [2.09, 4.07, 31.74], [0.07, 0.15, 30.52], [0.04, 3.91, 30.52], [0.04, 6.09, 28.94], [0.05, 2.03, 29.02], [-1.8, 1.84, 27.55], [1.89, 2.26, 27.53], [-1.94, 4.1, 27.24]], "relaxed_positions_A": [[4.05, 4.07, 6.61], [-0.0, 8.13, 8.49], [-0.0, 2.03, 8.47], [-2.04, 4.06, 8.47], [4.06, 4.07, 10.38], [2.03, 2.03, 10.51], [2.03, 2.03, 12.4], [-2.03, 4.06, 12.4], [0.0, 2.03, 12.4], [2.03, 2.03, 14.3], [0.0, 0.0, 14.31], [0.0, 0.0, 16.21], [0.0, 2.03, 16.21], [-2.03, 4.06, 16.21], [4.06, 4.06, 18.11], [2.03, 2.03, 18.11], [2.03, 2.03, 20.01], [-2.03, 4.06, 20.01], [0.0, 2.03, 20.01], [-2.03, 6.1, 21.91], [-0.04, 0.09, 21.93], [-4.04, 4.08, 23.82], [0.03, 2.05, 24.02], [-2.01, 4.07, 23.83], [-3.91, 3.91, 25.72], [-0.01, 4.07, 6.61], [-0.0, 4.06, 8.49], [-0.0, 6.09, 8.47], [2.03, 4.06, 8.47], [-0.0, 4.07, 10.38], [2.03, 6.1, 10.51], [-2.03, 2.03, 12.4], [2.03, 4.06, 12.4], [0.0, 6.1, 12.4], [2.03, 6.1, 14.3], [0.0, 4.06, 14.31], [0.0, 4.06, 16.21], [0.0, 6.1, 16.21], [2.03, 4.06, 16.21], [0.0, 4.06, 18.11], [-2.03, 2.03, 18.11], [-2.03, 2.03, 20.01], [2.03, 4.06, 20.01], [0.0, 6.1, 20.01], [2.03, 6.08, 21.91], [0.07, 4.02, 21.93], [0.02, 4.08, 23.82], [0.01, 6.11, 23.8], [2.05, 4.09, 24.01], [-0.1, 4.24, 25.72], [2.07, 4.06, 47.12], [-0.15, 4.27, 47.07], [-3.83, 3.86, 47.06], [0.04, 2.03, 45.61], [0.04, 6.1, 45.53], [-1.84, 6.1, 44.04], [1.93, 6.09, 44.04], [-1.99, 4.06, 42.79], [2.07, 4.07, 42.79], [0.04, 0.15, 41.53], [0.04, 3.9, 41.53], [0.04, 6.09, 40.03], [0.04, 2.03, 40.03], [-1.83, 2.03, 38.53], [1.92, 2.03, 38.53], [2.07, 4.06, 37.26], [-1.99, 4.07, 37.27], [0.04, 4.22, 36.0], [0.04, 7.97, 36.0], [0.04, 2.03, 34.5], [0.04, 6.09, 34.5], [-1.83, 6.1, 33.0], [1.92, 6.1, 33.0], [-1.99, 4.07, 31.73], [2.08, 4.07, 31.71], [0.05, 0.15, 30.48], [0.03, 3.91, 30.48], [0.03, 6.09, 28.91], [0.03, 2.03, 28.97], [-1.81, 1.84, 27.48], [1.87, 2.26, 27.48], [-1.97, 4.08, 27.21]], "largest_force_eV_per_A": 0.079}, "notes_on_the_results": {"known_limit": "Our DFT code often warns that a k-mesh, which is shifted off Γ, lacks the crystal's symmetry. For 107 bulk crystals with that warning, the HSE06 gaps were within 0.1 eV of VASP's. Its effect on the slabs is untested. ", "warnings": ["Cu₂CdGeSe₄'s bare levels, and so the dipole, are those of its partly filled plane, and may be far from a real surface's. So may the line-up, where the crystals hardly bond.", "In r²SCAN's narrower gaps the two crystals' bands overlap, so charge that passes between them may make the offsets too small."]}, "run_times": ["structure search with the learned potential PET-MAD and D3 (82 atoms): 271 s on 16 vCPUs (AMD EPYC).", "r²SCAN+rVV10 potentials and edges of a bulk crystal in our DFT code, 2 runs (5 to 8 atoms): 5 to 15 s each on 16 vCPUs (AMD EPYC).", "HSE06 band edges of a bulk crystal in our DFT code, 2 runs (5 to 8 atoms): 6 to 19 s each on 16 vCPUs (AMD EPYC).", "r²SCAN+rVV10 relaxation of a slab in our DFT code, 3 runs (32 to 82 atoms): 57 to 756 s each on 16 vCPUs (Intel Xeon).", "r²SCAN+rVV10 single point of a slab in our DFT code, 3 runs (32 to 82 atoms): 26 to 108 s each on 16 vCPUs (Intel Xeon)."]}